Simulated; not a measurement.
{"formula": "SrOs2F11", "space_group": "I4/mcm", "property": "a calculation that gave no result", "of": {"calculation": "magnetocrystalline anisotropy", "settings": {"functional": "r2SCAN", "self-consistent": false}}, "method": {"name": "magnetocrystalline anisotropy, for the crystal as relaxed in r²SCAN", "program": "dft"}, "notes": ["The remaining notes are on the crystal's structure and ground state.", "The magnetic orders were compared without spin–orbit coupling, which is strong on Os, and can change which is lowest.", "r²SCAN can choose the wrong magnetic order, or give one to a crystal that really has none."], "caution": "The crystal's structure or ground state is in some doubt; see the notes after the results.", "structure": {"cell": {"a": 8.989, "c": 10.792}, "sites": [["Sr", "4a", 0, 0, 0.25], ["Os", "8h", 0.1585, 0.6585, 0], ["F", "4d", 0, 0.5, 0], ["F", "8h", 0.304, 0.804, 0], ["F", "32m", 0.0573, 0.2326, 0.3731]], "relaxed_in": "r²SCAN", "starting_structure": "a guess, made by putting other elements into another crystal's structure, and relaxing or resizing it with learned potentials"}, "ground_state": {"method": "r²SCAN", "program": "dft", "energy_above_hull_meV_per_atom": 0, "magnetic_order": "ferromagnetic", "kind_of_order_is_decided_in_this_method": false}, "notes_on_the_results": {"notes": ["The anisotropy is not settled, since the spins' response to spin–orbit coupling could not be solved in second variation. Self-consistent runs, which don't need that response, weren't made.", "The remaining notes are on the crystal's structure and ground state.", "The magnetic order is undecided, since the lowest states are too close to rank with confidence.", "Without a U, the gap in r²SCAN of a compound with moments on an open d shell can be several times too narrow."]}, "run_times": {"this_calculation": ["r²SCAN single point with force-theorem magnetic anisotropy, stopped by an error (28 atoms, 45 k-points, spin-polarised): 51 s on 16 vCPUs (Intel Xeon).", "r²SCAN single point (28 atoms, 45 k-points, spin-polarised): 59 s on 4 vCPUs (Intel Xeon).", "pymatgen, Ewald sums of magnetic dipoles: 2 s on 4 vCPUs (AMD EPYC).", "Together these used 18 vCPU-minutes."]}}